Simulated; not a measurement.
{"formula": "SrSc5Al3", "space_group": "P6_3/mcm", "property": "orbital make-up of the electronic states", "method": {"name": "r²SCAN, with Löwdin's projections of the states", "program": "our DFT code", "known_error": "In our tests on 61 crystals, our DFT code and VASP agreed within 0.05 eV on a centre and 1 point on a share nine times in ten, but another choice of orbitals often changes a share by 10 to 60% of itself, and typically moves a centre by 0.1 eV, or by 0.3 for an early metal's d and 0.7 for a metal's p."}, "notes": ["Our DFT code projects the states on free atoms' orbitals, made orthogonal by Löwdin's method, and our own script averages over energy, so counts and shares are approximate.", "A shell's centre is the mean energy of the middle 80% of its filled states, over all its element's atoms, and its marks are the means around their 10% and 90% points. Its count includes its share of the bonds, so a formally empty shell has one too.", "Energies are from the Fermi level, and states are counted down to −17 eV. A shell may have gaps between its marks, so its centre is a mean and needn't be a level. Weight in a distant band can pull a mark far out, and the centre too.", "Densities of states are of both spins, and are converged to about 5%, except beside narrow peaks and in dips. Those at the Fermi level are averaged over about 0.1 eV, so beside a steep edge they take in its tail.", "The rest of the states lies in shells that aren't named, such as most elements' outer s, or in no orbital, as between the atoms. Most metals' empty p shells aren't projected on, so their neighbours' counts and shares take in part of that weight.", "The empty d shell of Sr is projected on for the shares, and not for the counts.", "The d shells of Sr and Sc are wide enough to take in part of the neighbours' states, so their weight in the filled states and at the Fermi level can be too high."], "caution": "The crystal's structure or ground state is in some doubt; see the notes after the results.", "values": {"filled_shells": {"Sc 3d": {"electrons_per_atom": 1.8, "centre_eV": -1.19, "lower_mark_eV": -3.6, "upper_mark_eV": -0.2}, "Al 3p": {"electrons_per_atom": 2.9, "centre_eV": -1.64, "lower_mark_eV": -3.3, "upper_mark_eV": -0.6}}, "states_at_the_fermi_level_per_eV_per_atom": 0.84, "mean_states_per_eV_per_atom_in_ranges_from_the_fermi_level": {"−1.5 to 0 eV": 0.88, "−0.3 to 0 eV": 0.7, "0 to 0.3 eV": 0.95, "0 to 1.5 eV": 0.97}, "shares_at_the_fermi_level_percent": {"Sc 3d": 76, "Al 3p": 8, "Sr 4d": 8, "the rest": 8}, "states_at_the_fermi_level_per_eV_per_atom_of_its_element": {"Sc 3d": 1.14, "Sr 4d": 0.59, "Al 3p": 0.21}}, "structure": {"cell": {"a": 8.689, "c": 6.354}, "sites": [["Sc", "4d", "1/3", "2/3", 0], ["Sc", "6g", 0.3381, 0, 0.25], ["Sr", "2b", 0, 0, 0], ["Al", "6g", 0.6567, 0, 0.25]], "relaxed_in": "r²SCAN", "starting_structure": "a guess, made by putting other elements into a known structure and scaling its cell"}, "ground_state": {"method": "r²SCAN", "program": "our DFT code", "energy_above_hull_meV_per_atom": 148, "magnetic_order": "ferromagnetic", "kind_of_order_is_decided_in_this_method": false}, "notes_on_the_results": {"notes": ["Within 1.5 eV of the Fermi level the density of states, per eV and atom and averaged over about 0.1 eV, is highest (1.30) at +0.55 eV. Within 1.5 eV of the Fermi level it is lowest (0.59) at −0.30 eV.", "The remaining notes are on the crystal's structure and ground state.", "The magnetic order is undecided, since the lowest states are too close to rank with confidence. DFT often gives a metal weak moments that the real one lacks, so this one's may not be real."]}, "run_times": {"this_property": ["Our DFT code, r²SCAN single point with density of states, 2 runs (18 atoms, 150 k-points, 891-point k-mesh for the density of states, spin-polarised): 63 to 74 s each on 16 vCPUs (AMD EPYC).", "Of these, the runs added for the analysis of the shells (methods run: r²SCAN) used 17 vCPU-minutes.", "Of these, the runs added for the analysis of the Fermi level (methods run: r²SCAN) used 20 vCPU-minutes.", "A calculation may also rest on runs that weren't added for it."]}}